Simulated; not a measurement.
{"property": "nucleation of a metal on a surface: a small cluster, flat against heaped", "metal": "W", "atoms": 6, "substrate": "bare ZrN(100)", "series": ["W clusters on bare ZrN(100), by the number of atoms", "Clusters of 6 atoms on bare ZrN(100), by the metal", "Clusters of 6 W atoms, by the substrate"], "slab": "The slab was cut from the bulk crystal, with 4 atomic layers. The lowest 2 are held at the bulk's places. Its cell has 104 atoms. ", "method": "Plane-wave PAW DFT, with a dipole correction, a 3×3 k-mesh and 0.15 eV of Gaussian smearing, from which the energies are extrapolated to none. r²SCAN+rVV10 (cutoff 510 eV) chose the structures. RPBE (510 eV) and PBEsol (510 eV) relaxed those again wherever they give a value, with no wider search. All are on r²SCAN+rVV10's lattice. In the DFT code each final energy had a search for lower electronic states with collinear spins, which doesn't try every magnetic order. There is no spin–orbit, zero-point or thermal term, and no vibrations were calculated. The free atom is in each method's lowest state, which needn't be the real atom's.", "search": "The learned potentials PET-MAD-S v1.6.0 and PET-OMat-S v1.0.0 (with D3) and a third one relaxed 490 random, grown and altered starts, and any that split or came within 4.3 Å of its periodic image was dropped. r²SCAN+rVV10 at 450 eV on a 2×2 k-mesh shifted off Γ began to relax 24 of their low structures, and went on with 7, of which 2 had the full settings. A potential also chose some of the relaxations' steps, but every structure here ends on DFT's own forces (at most 0.06 eV/Å, or 0.08 in the other relaxed methods).", "definitions": "A cluster is heaped if an atom sits on top of others, or stands over 1.2 Å above one and clearly further from the slab, so an upright one counts. Any other is called flat, and can be tilted, puckered or even three-dimensional. Either may be a saddle. One under which a bond of the slab has parted counts apart, as reacted. Reactions, alloying and defects weren't searched for. But for their difference, the energies are of the lower of flat and heaped, and a positive binding is a gain.", "known_errors": "This method missed our own marks against measurements. In r²SCAN+rVV10, dimers' binding on metals had a median error of 47% (0.09 eV; always guessing the measured median gives 34%), too strong in 6 of 14, with the right sign in 10 of 11 changes over 0.1 eV. Lone atoms' binding, nearly all on metals, had a median error of 26% (0.53 eV; always guessing the measured median gives 15%), too strong in 21 of 26, with the right sign in 48 of 62 changes over 0.1 eV. Whether the flat cluster of six is the lower gave the observed wetting in 50 of 59 pairs, and wrongly said 'wets' in 9 and 'does not wet' in 0, while guessing that metals alone are wetted gets 50. No nitride, silica or passivated face was among these. A search of twice the effort from another seed, on 25 random pairs of this sort, ended over 0.1 eV lower for 8 of 129 structures and as much higher for 1 (by at most 1.2 eV, or 11% of that one's binding against free atoms). It found 6 forms that the first hadn't, and missed 3. With a denser mesh (and a metal one layer thicker) or a wider sheet, the binding per atom of 12 clusters of four against free atoms moved by at most 0.09 eV (2%). Heaped less flat moved by at most 0.11 eV (10% of its mean size), but for one case whose new search missed the lowest heap, by 2.0 eV.", "doubts": ["Some of these results are doubtful; see the notes after them."], "energies_eV": {"heaped less flat, for the whole cluster (positive if flat is lower)": {"r²SCAN+rVV10": -0.88, "RPBE": -1.3, "PBEsol": -0.78}, "binding per atom, against lone adatoms": {"r²SCAN+rVV10": 2.01, "RPBE": 2.06, "PBEsol": 2.16}, "binding of the last atom, against a lone adatom": {"r²SCAN+rVV10": 2.28, "RPBE": 2.55, "PBEsol": 2.5}, "energy per atom over the bulk metal": {"r²SCAN+rVV10": 2.26, "RPBE": 2.07, "PBEsol": 2.19}, "binding per atom, against free atoms": {"r²SCAN+rVV10": 6.09, "RPBE": 5.59, "PBEsol": 6.96}, "binding against two clusters, of 4 and 2 atoms": {"r²SCAN+rVV10": 2.79, "RPBE": 3.24, "PBEsol": 2.87}, "binding against two clusters, of 3 and 3 atoms": {"r²SCAN+rVV10": 4.36, "RPBE": 4.69, "PBEsol": 4.42}}, "agreement_on_the_sign": {"heaped less flat, for the whole cluster (positive if flat is lower)": "all 3 methods agree", "binding per atom, against lone adatoms": "all 3 methods agree"}, "structures_in_r²SCAN+rVV10": {"surface_cell_ang": [[11.67, 0.0], [0.0, 11.67]], "flat": {"shape": "planar", "raised_atoms": 0, "distances_between_neighbours_ang": [2.44, 2.45, 2.49, 2.68, 2.68, 2.75, 2.76, 3.28, 3.3], "each_atom's_nearest_in_the_slab_ang": ["N 2.04", "N 2.02", "N 2.04", "N 2.14", "N 2.13", "N 2.02"], "heights_over_the_clean_slab's_highest_atom_but_H_ang": [1.79, 1.86, 1.79, 1.98, 1.97, 1.86], "largest_move_of_a_slab_atom_but_H_ang": 0.2, "bader_charge_e": -0.34, "atoms'_Hirshfeld_moments_muB": [0.3, 0.7, 0.3, 0.7, 0.7, 0.7], "moment_of_the_cell_muB": 4.0, "work_function_eV": 4.06, "binding_within_the_cluster_lifted_off_and_frozen_eV": 17.83, "binding_of_that_frozen_cluster_to_the_slab_eV": 17.84, "distance_to_its_periodic_image_ang": 5.4, "atoms_from_its_middle_ang": ["W -0.93 0.83 -0.09", "W -0.42 -3.15 -0.01", "W 0.92 -0.83 -0.09", "W -2.27 -1.56 0.10", "W 2.28 1.56 0.09", "W 0.42 3.15 -0.01"], "nearest_slab_atoms_ang": ["N 0.42 3.58 -1.98", "N -0.42 -3.58 -1.98", "N -1.37 0.93 -2.07", "N 1.36 -0.93 -2.07", "N 3.10 1.77 -1.86", "N -3.11 -1.77 -1.86", "Zr -0.88 -1.32 -2.11", "Zr 0.87 1.32 -2.11", "Zr 1.90 -3.19 -1.92", "Zr -1.90 3.19 -1.92", "Zr 2.72 4.08 -1.85", "Zr -2.73 -4.07 -1.85", "Zr 3.65 -0.49 -1.89", "Zr -3.65 0.49 -1.89", "Zr 0.00 -5.84 -1.84"]}, "heaped": {"shape": "three-dimensional", "raised_atoms": 2, "distances_between_neighbours_ang": [2.33, 2.44, 2.45, 2.51, 2.51, 2.58, 2.63, 2.63, 2.83, 2.83, 2.88], "each_atom's_nearest_in_the_slab_ang": ["N 2.08", "N 2.06", "N 2.08", "N 2.06", "Zr 4.08", "Zr 3.73"], "heights_over_the_clean_slab's_highest_atom_but_H_ang": [1.91, 1.86, 1.91, 1.86, 3.89, 3.58], "largest_move_of_a_slab_atom_but_H_ang": 0.18, "bader_charge_e": -0.45, "atoms'_Hirshfeld_moments_muB": [0.4, -0.2, 0.4, -0.2, 0.1, 0.0], "moment_of_the_cell_muB": 1.0, "work_function_eV": 3.56, "binding_within_the_cluster_lifted_off_and_frozen_eV": 22.36, "binding_of_that_frozen_cluster_to_the_slab_eV": 14.19, "distance_to_its_periodic_image_ang": 8.0, "atoms_from_its_middle_ang": ["W 2.05 0.19 -0.59", "W -1.54 -0.71 -0.64", "W 0.63 -1.96 -0.59", "W 0.05 1.70 -0.64", "W 0.37 -0.25 1.39", "W -1.56 1.03 1.08"], "nearest_slab_atoms_ang": ["N -1.95 -0.65 -2.66", "N -0.15 2.05 -2.66", "N 2.58 0.24 -2.60", "N 0.77 -2.47 -2.60", "Zr 0.30 -0.19 -2.69", "Zr -1.55 -3.01 -2.53", "Zr 2.18 2.59 -2.54", "Zr -2.45 1.63 -2.49", "Zr 3.09 -2.05 -2.52", "Zr -4.19 -1.15 -2.51", "Zr -0.57 4.30 -2.52"]}}, "lone_adatom": {"binding_against_the_free_atom_eV": {"r²SCAN+rVV10": 4.08, "RPBE": 3.53, "PBEsol": 4.79}, "in_r²SCAN+rVV10": {"each_atom's_nearest_in_the_slab_ang": ["N 1.94"], "heights_over_the_clean_slab's_highest_atom_but_H_ang": [1.72], "largest_move_of_a_slab_atom_but_H_ang": 0.22, "bader_charge_e": -0.58, "atoms'_Hirshfeld_moments_muB": [0.0], "moment_of_the_cell_muB": 0.0, "work_function_eV": 2.49}}, "free_atom's_unpaired_electrons": {"r²SCAN+rVV10": 6.0, "RPBE": 6.0, "PBEsol": 6.0}, "bulk_metal_cohesive_energy_eV": {"r²SCAN+rVV10": 8.35, "RPBE": 7.66, "PBEsol": 9.14}, "clean_slab_in_r²SCAN+rVV10": {"work_function_eV": 2.29}, "other_runs": "Those of the lone adatom, the clean slab and the other references are in this pair's record of two atoms, and each smaller cluster's in its own.", "notes_on_the_results": {"doubts": ["The program questioned the state or energy of the heaped cluster of 5 in r²SCAN+rVV10 (density_in_vacuum), the heaped cluster of 5 in RPBE (density_in_vacuum), the heaped cluster in r²SCAN+rVV10 (density_in_vacuum) and the heaped cluster in RPBE (density_in_vacuum)."]}, "run_times": ["relaxations with a learned potential, and not DFT, 5 runs (110 atoms): 1 to 33 s each on one shared H100.", "search for a cluster's structures on the learned potential PET-MAD-S v1.6.0 (110 atoms): 373 s on 8 vCPUs (Intel Xeon).", "search for a cluster's structures on the learned potential PET-OMat-S v1.0.0 (110 atoms): 319 s on 8 vCPUs (Intel Xeon).", "r²SCAN+rVV10 points of a first look at a cluster, in the DFT code, 10 runs (110 atoms): 142 to 510 s each on 16 vCPUs (AMD EPYC, Intel Xeon).", "r²SCAN+rVV10 points of a first look at a cluster (first steps chosen on PET-OMat-S v1.0.0, corrected to them), in the DFT code, 6 runs (110 atoms): 161 to 689 s each on 16 vCPUs (AMD EPYC, Intel Xeon).", "r²SCAN+rVV10 points of a first look at a cluster (first steps chosen on PET-MAD-S v1.6.0, corrected to them), in the DFT code, 8 runs (110 atoms): 240 to 627 s each on 16 vCPUs (AMD EPYC, Intel Xeon, Intel Xeon 6975P-C).", "r²SCAN+rVV10 points that relax a cluster (first steps chosen on PET-OMat-S v1.0.0, corrected to them), in the DFT code, 2 runs (110 atoms): 684 to 3,845 s each on 16 vCPUs (Intel Xeon).", "r²SCAN+rVV10 points that relax a cluster (first steps chosen on PET-MAD-S v1.6.0, corrected to them), in the DFT code, 2 runs (110 atoms): 429 to 1,387 s each on 16 vCPUs (AMD EPYC, Intel Xeon).", "r²SCAN+rVV10 points that relax a cluster, with the search for lower states (first steps chosen on PET-OMat-S v1.0.0, corrected to them), in the DFT code (110 atoms): 4,491 s on 32 vCPUs (AMD EPYC 9755).", "r²SCAN+rVV10 points that relax a cluster, with the search for lower states (first steps chosen on PET-MAD-S v1.6.0, corrected to them), in the DFT code (110 atoms): 2,003 s on 32 vCPUs (AMD EPYC 9755).", "RPBE points that relax a cluster, with the search for lower states (first steps chosen on PET-OMat-S v1.0.0, corrected to them), in the DFT code (110 atoms): 1,598 s on 32 vCPUs (AMD EPYC 9755).", "PBEsol points that relax a cluster, with the search for lower states (first steps chosen on PET-OMat-S v1.0.0, corrected to them), in the DFT code (110 atoms): 2,615 s on 32 vCPUs (AMD EPYC 9755).", "r²SCAN+rVV10 single points of a cluster lifted off its slab, with the search for lower states, in the DFT code, 2 runs (6 atoms): 689 to 947 s each on 8 vCPUs (AMD EPYC 9755, Intel Xeon).", "RPBE points that relax a cluster, with the search for lower states (first steps chosen on PET-MAD-S v1.6.0, corrected to them), in the DFT code (110 atoms): 1,338 s on 32 vCPUs (AMD EPYC 9755).", "PBEsol points that relax a cluster, with the search for lower states (first steps chosen on PET-MAD-S v1.6.0, corrected to them), in the DFT code (110 atoms): 620 s on 32 vCPUs (AMD EPYC)."]}